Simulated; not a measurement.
{"series": "On fluorinated monoclinic ZrO₂(-111), with 18.0 F per nm², one Zr atom takes 2 of a neutral base", "what_changes": "the ligand", "about": "These values are gathered from the members' own records, and the series may have further members that aren't given here. A pair of members is compared in the methods that have both. The methods disagree on it if two put it in opposite orders, each by more than any stated margin, and it's otherwise too close to tell if one is within that margin. Signs are counted likewise. A percentage is null where the mean size is within the margin. Agreement between methods doesn't show that they're right.", "quantities": [{"quantity": "the energy to take up the last ligand, in eV", "methods_and_checks": ["A model of a step in thermal atomic layer etching. Materials and reagents are varied systematically, so this pair needn't be a known or workable etch. Each value is the energy of its equation's right side less the left, so a large positive one is a very unfavourable step. What isn't in square brackets is a gas. Each gas is the one written molecule, though some would condense or form dimers, as those of Al and Ga do strongly. Plane-wave PAW DFT, with no zero-point terms. Learned potentials proposed the structures, r²SCAN+rVV10 converged them, and any other method is a single point on those. RPBE has no dispersion term, so can put a state that dispersion binds, as it does a large adsorbed molecule, far too high. This sort of step hasn't been checked against measurements on surfaces. With two or more ligands on the atom, one search alone can miss a far lower form. "], "members": [{"member": "CH₃CN", "note": "[Zr with 1 CH₃CN] + CH₃CN → [Zr with 2 CH₃CN]. It starts from a rebuilt surface, 0.85 eV below the prepared one in r²SCAN+rVV10, in which the Zr atom has already come out onto the surface, 6.4 Å from its site, and has 6 F as neighbours. An O and an F have also traded sites 8 Å from that atom, which gives 0.2 eV of that gain. With 1 CH₃CN, 1 of the surface's own O has changed site. That state's energy includes this, on which the methods can differ much. With 2 CH₃CN, 1 of the surface's own O has changed site. That state's energy includes this, on which the methods can differ much. With 2 CH₃CN, the Zr atom has moved 6.4 Å from its place in the rebuilt surface. The whole face can rebuild to a lower form. Its own record lists a doubt.", "r²SCAN+rVV10": -1.13, "HSE06-D3(BJ)": -0.98, "rev-vdW-DF2": -0.9, "RPBE": 0.06, "ωB97M-V": -1.13}, {"member": "CO", "note": "One of its states wasn't found as a sound minimum, though it may have one."}, {"member": "NH₃", "note": "[Zr with 1 NH₃] + NH₃ → [Zr with 2 NH₃]. It starts from a rebuilt surface, 0.85 eV below the prepared one in r²SCAN+rVV10, in which the Zr atom has already come out onto the surface, 6.4 Å from its site, and has 6 F as neighbours. An O and an F have also traded sites 8 Å from that atom, which gives 0.2 eV of that gain. With 1 NH₃, 1 of the surface's own O has changed site. That state's energy includes this, on which the methods can differ much. With 2 NH₃, 1 of the surface's own O has changed site. That state's energy includes this, on which the methods can differ much. With 2 NH₃, the Zr atom has moved 2.1 Å from its place in the rebuilt surface. The whole face can rebuild to a lower form. Its own record lists a doubt.", "r²SCAN+rVV10": -1.24, "HSE06-D3(BJ)": -1.18, "rev-vdW-DF2": -1.08, "RPBE": -0.51, "ωB97M-V": -1.18}, {"member": "NMe₃", "note": "One of its states wasn't found as a sound minimum, though it may have one."}, {"member": "N₂H₄", "note": "[Zr with 1 N₂H₄] + N₂H₄ → [Zr with 2 N₂H₄]. It starts from a rebuilt surface, 0.85 eV below the prepared one in r²SCAN+rVV10, in which the Zr atom has already come out onto the surface, 6.4 Å from its site, and has 6 F as neighbours. An O and an F have also traded sites 8 Å from that atom, which gives 0.2 eV of that gain. With 1 N₂H₄, 1 of the surface's own O has changed site. That state's energy includes this, on which the methods can differ much. With 1 N₂H₄, the Zr atom has moved 6.4 Å from its place in the rebuilt surface. With 2 N₂H₄, 1 of the surface's own O has changed site. That state's energy includes this, on which the methods can differ much. With 2 N₂H₄, the Zr atom has moved 6.4 Å from its place in the rebuilt surface. The whole face can rebuild to a lower form. Its own record lists a doubt.", "r²SCAN+rVV10": -1.43, "HSE06-D3(BJ)": -1.39, "rev-vdW-DF2": -1.33, "RPBE": -0.82, "ωB97M-V": -1.41}, {"member": "PEt₃", "note": "[Zr with 1 PEt₃] + PEt₃ → [Zr with 2 PEt₃]. It starts from a rebuilt surface, 0.85 eV below the prepared one in r²SCAN+rVV10, in which the Zr atom has already come out onto the surface, 6.4 Å from its site, and has 6 F as neighbours. An O and an F have also traded sites 8 Å from that atom, which gives 0.2 eV of that gain. With 1 PEt₃, 1 of the surface's own O has changed site. That state's energy includes this, on which the methods can differ much. With 2 PEt₃, 1 of the surface's own O has changed site. That state's energy includes this, on which the methods can differ much. PEt₃ is triethylphosphine. By a learned potential, the surface with 1 PEt₃ on its Zr atom is metastable by about 0.3 eV. The whole face can rebuild to a lower form. Its own record lists a doubt.", "r²SCAN+rVV10": -1.61, "HSE06-D3(BJ)": -1.74, "rev-vdW-DF2": -1.44, "RPBE": -0.15, "ωB97M-V": -1.58}, {"member": "PMe₃", "note": "One of its states wasn't found as a sound minimum, though it may have one."}, {"member": "THF", "note": "[Zr with 1 THF] + THF → [Zr with 2 THF]. It starts from a rebuilt surface, 0.85 eV below the prepared one in r²SCAN+rVV10, in which the Zr atom has already come out onto the surface, 6.4 Å from its site, and has 6 F as neighbours. An O and an F have also traded sites 8 Å from that atom, which gives 0.2 eV of that gain. With 1 THF, 1 of the surface's own O has changed site. That state's energy includes this, on which the methods can differ much. With 2 THF, 1 of the surface's own O has changed site. That state's energy includes this, on which the methods can differ much. THF is tetrahydrofuran. The whole face can rebuild to a lower form. Its own record lists a doubt.", "r²SCAN+rVV10": -1.29, "HSE06-D3(BJ)": -1.19, "rev-vdW-DF2": -1.07, "RPBE": -0.07, "ωB97M-V": -1.31}, {"member": "py", "note": "[Zr with 1 py] + pyridine → [Zr with 2 py]. It starts from a rebuilt surface, 0.85 eV below the prepared one in r²SCAN+rVV10, in which the Zr atom has already come out onto the surface, 6.4 Å from its site, and has 6 F as neighbours. An O and an F have also traded sites 8 Å from that atom, which gives 0.2 eV of that gain. With 1 py, 1 of the surface's own O has changed site. That state's energy includes this, on which the methods can differ much. With 1 py, the Zr atom has moved 6.8 Å from its place in the rebuilt surface. With 2 py, 1 of the surface's own O has changed site. That state's energy includes this, on which the methods can differ much. py is pyridine. The whole face can rebuild to a lower form. Its own record lists a doubt.", "r²SCAN+rVV10": -1.49, "HSE06-D3(BJ)": -1.57, "rev-vdW-DF2": -1.3, "RPBE": -0.34, "ωB97M-V": -1.46}], "agreement": {"margin": 0.03, "all methods but RPBE": {"on_each_member's_sign": {"agree": 6, "disagree": 0}, "on_each_pair's_order": {"agree": 13, "disagree": 0, "too_close_to_tell": 2}}, "all methods": {"on_each_member's_sign": {"agree": 5, "disagree": 1}, "on_each_pair's_order": {"agree": 9, "disagree": 6}}, "HSE06-D3(BJ) against r²SCAN+rVV10": {"on_each_member's_sign": {"agree": 6, "disagree": 0}, "on_each_pair's_order": {"agree": 14, "disagree": 0, "too_close_to_tell": 1}, "mean_difference": 0.0233, "mean_absolute_difference_as_percent_of_the_mean_size": 6.8, "mean_absolute_difference_in_changes_between_members_as_percent_of_their_mean_size": 59.6}, "rev-vdW-DF2 against r²SCAN+rVV10": {"on_each_member's_sign": {"agree": 6, "disagree": 0}, "on_each_pair's_order": {"agree": 13, "disagree": 0, "too_close_to_tell": 2}, "mean_difference": 0.178, "mean_absolute_difference_as_percent_of_the_mean_size": 13.1, "mean_absolute_difference_in_changes_between_members_as_percent_of_their_mean_size": 25.8}, "ωB97M-V against r²SCAN+rVV10": {"on_each_member's_sign": {"agree": 6, "disagree": 0}, "on_each_pair's_order": {"agree": 15, "disagree": 0}, "mean_difference": 0.02, "mean_absolute_difference_as_percent_of_the_mean_size": 2.0, "mean_absolute_difference_in_changes_between_members_as_percent_of_their_mean_size": 15.2}, "RPBE against r²SCAN+rVV10": {"on_each_member's_sign": {"agree": 5, "disagree": 1}, "on_each_pair's_order": {"agree": 9, "disagree": 6}, "mean_difference": 1.06, "mean_absolute_difference_as_percent_of_the_mean_size": 77.7, "mean_absolute_difference_in_changes_between_members_as_percent_of_their_mean_size": 175.1}}}, {"quantity": "the energy for the atom to leave with its ligands, in eV", "methods_and_checks": ["A model of a step in thermal atomic layer etching. Materials and reagents are varied systematically, so this pair needn't be a known or workable etch. Each value is the energy of its equation's right side less the left, so a large positive one is a very unfavourable step. What isn't in square brackets is a gas. Each gas is the one written molecule, though some would condense or form dimers, as those of Al and Ga do strongly. Plane-wave PAW DFT, with no zero-point terms. Learned potentials proposed the structures, r²SCAN+rVV10 converged them, and any other method is a single point on those. RPBE has no dispersion term, so can put a state that dispersion binds, as it does a large adsorbed molecule, far too high. This sort of step hasn't been checked against measurements on surfaces. With two or more ligands on the atom, one search alone can miss a far lower form. "], "members": [{"member": "CH₃CN", "note": "[Zr with 2 CH₃CN] → [vacancy] + ZrF₄(CH₃CN)₂. It starts from a rebuilt surface, 0.85 eV below the prepared one in r²SCAN+rVV10, in which the Zr atom has already come out onto the surface, 6.4 Å from its site, and has 6 F as neighbours. An O and an F have also traded sites 8 Å from that atom, which gives 0.2 eV of that gain. With 2 CH₃CN, 1 of the surface's own O has changed site. That state's energy includes this, on which the methods can differ much. With 2 CH₃CN, the Zr atom has moved 6.4 Å from its place in the rebuilt surface. The whole face can rebuild to a lower form. Its own record lists a doubt.", "r²SCAN+rVV10": 4.13, "HSE06-D3(BJ)": 3.9, "rev-vdW-DF2": 3.24, "RPBE": 0.33, "ωB97M-V": 4.26}, {"member": "CO", "note": "One of its states wasn't found as a sound minimum, though it may have one."}, {"member": "NH₃", "note": "[Zr with 2 NH₃] → [vacancy] + ZrF₄(NH₃)₂. It starts from a rebuilt surface, 0.85 eV below the prepared one in r²SCAN+rVV10, in which the Zr atom has already come out onto the surface, 6.4 Å from its site, and has 6 F as neighbours. An O and an F have also traded sites 8 Å from that atom, which gives 0.2 eV of that gain. With 2 NH₃, 1 of the surface's own O has changed site. That state's energy includes this, on which the methods can differ much. With 2 NH₃, the Zr atom has moved 2.1 Å from its place in the rebuilt surface. The whole face can rebuild to a lower form. Its own record lists a doubt.", "r²SCAN+rVV10": 3.58, "HSE06-D3(BJ)": 3.44, "rev-vdW-DF2": 2.84, "RPBE": 0.57, "ωB97M-V": 3.64}, {"member": "NMe₃", "note": "One of its states wasn't found as a sound minimum, though it may have one."}, {"member": "N₂H₄", "note": "[Zr with 2 N₂H₄] → [vacancy] + ZrF₄(N₂H₄)₂. It starts from a rebuilt surface, 0.85 eV below the prepared one in r²SCAN+rVV10, in which the Zr atom has already come out onto the surface, 6.4 Å from its site, and has 6 F as neighbours. An O and an F have also traded sites 8 Å from that atom, which gives 0.2 eV of that gain. With 2 N₂H₄, 1 of the surface's own O has changed site. That state's energy includes this, on which the methods can differ much. With 2 N₂H₄, the Zr atom has moved 6.4 Å from its place in the rebuilt surface. The whole face can rebuild to a lower form. Its own record lists a doubt.", "r²SCAN+rVV10": 3.88, "HSE06-D3(BJ)": 3.57, "rev-vdW-DF2": 3.02, "RPBE": 0.36, "ωB97M-V": 3.96}, {"member": "PEt₃", "note": "[Zr with 2 PEt₃] → [vacancy] + ZrF₄(PEt₃)₂. It starts from a rebuilt surface, 0.85 eV below the prepared one in r²SCAN+rVV10, in which the Zr atom has already come out onto the surface, 6.4 Å from its site, and has 6 F as neighbours. An O and an F have also traded sites 8 Å from that atom, which gives 0.2 eV of that gain. With 2 PEt₃, 1 of the surface's own O has changed site. That state's energy includes this, on which the methods can differ much. The whole face can rebuild to a lower form. Its own record lists a doubt.", "r²SCAN+rVV10": 4.18, "HSE06-D3(BJ)": 4.25, "rev-vdW-DF2": 3.37, "RPBE": 0.36, "ωB97M-V": 4.3}, {"member": "PMe₃", "note": "One of its states wasn't found as a sound minimum, though it may have one."}, {"member": "THF", "note": "[Zr with 2 THF] → [vacancy] + ZrF₄(THF)₂. It starts from a rebuilt surface, 0.85 eV below the prepared one in r²SCAN+rVV10, in which the Zr atom has already come out onto the surface, 6.4 Å from its site, and has 6 F as neighbours. An O and an F have also traded sites 8 Å from that atom, which gives 0.2 eV of that gain. With 2 THF, 1 of the surface's own O has changed site. That state's energy includes this, on which the methods can differ much. The whole face can rebuild to a lower form. Its own record lists a doubt.", "r²SCAN+rVV10": 3.82, "HSE06-D3(BJ)": 3.73, "rev-vdW-DF2": 3.03, "RPBE": 0.24, "ωB97M-V": 3.99}, {"member": "py", "note": "[Zr with 2 py] → [vacancy] + ZrF₄(py)₂. It starts from a rebuilt surface, 0.85 eV below the prepared one in r²SCAN+rVV10, in which the Zr atom has already come out onto the surface, 6.4 Å from its site, and has 6 F as neighbours. An O and an F have also traded sites 8 Å from that atom, which gives 0.2 eV of that gain. With 2 py, 1 of the surface's own O has changed site. That state's energy includes this, on which the methods can differ much. The whole face can rebuild to a lower form. Its own record lists a doubt.", "r²SCAN+rVV10": 3.96, "HSE06-D3(BJ)": 4.01, "rev-vdW-DF2": 3.17, "RPBE": 0.26, "ωB97M-V": 4.1}], "agreement": {"margin": 0.03, "all methods but RPBE": {"on_each_member's_sign": {"agree": 6, "disagree": 0}, "on_each_pair's_order": {"agree": 13, "disagree": 2}}, "all methods": {"on_each_member's_sign": {"agree": 6, "disagree": 0}, "on_each_pair's_order": {"agree": 3, "disagree": 8, "too_close_to_tell": 4}}, "HSE06-D3(BJ) against r²SCAN+rVV10": {"on_each_member's_sign": {"agree": 6, "disagree": 0}, "on_each_pair's_order": {"agree": 13, "disagree": 2}, "mean_difference": -0.108, "mean_absolute_difference_as_percent_of_the_mean_size": 3.8, "mean_absolute_difference_in_changes_between_members_as_percent_of_their_mean_size": 69.6}, "rev-vdW-DF2 against r²SCAN+rVV10": {"on_each_member's_sign": {"agree": 6, "disagree": 0}, "on_each_pair's_order": {"agree": 14, "disagree": 0, "too_close_to_tell": 1}, "mean_difference": -0.813, "mean_absolute_difference_as_percent_of_the_mean_size": 20.7, "mean_absolute_difference_in_changes_between_members_as_percent_of_their_mean_size": 24.4}, "ωB97M-V against r²SCAN+rVV10": {"on_each_member's_sign": {"agree": 6, "disagree": 0}, "on_each_pair's_order": {"agree": 14, "disagree": 0, "too_close_to_tell": 1}, "mean_difference": 0.117, "mean_absolute_difference_as_percent_of_the_mean_size": 3.0, "mean_absolute_difference_in_changes_between_members_as_percent_of_their_mean_size": 18.5}, "RPBE against r²SCAN+rVV10": {"on_each_member's_sign": {"agree": 6, "disagree": 0}, "on_each_pair's_order": {"agree": 5, "disagree": 6, "too_close_to_tell": 4}, "mean_difference": -3.57, "mean_absolute_difference_as_percent_of_the_mean_size": 91.0, "mean_absolute_difference_in_changes_between_members_as_percent_of_their_mean_size": 124.9}}}, {"quantity": "the energy of the whole removal from this site, in eV", "methods_and_checks": ["A model of a step in thermal atomic layer etching. Materials and reagents are varied systematically, so this pair needn't be a known or workable etch. Each value is the energy of its equation's right side less the left, so a large positive one is a very unfavourable step. What isn't in square brackets is a gas. Each gas is the one written molecule, though some would condense or form dimers, as those of Al and Ga do strongly. Plane-wave PAW DFT, with no zero-point terms. Learned potentials proposed the structures, r²SCAN+rVV10 converged them, and any other method is a single point on those. RPBE has no dispersion term, so can put a state that dispersion binds, as it does a large adsorbed molecule, far too high. This sort of step hasn't been checked against measurements on surfaces. With two or more ligands on the atom, one search alone can miss a far lower form. "], "members": [{"member": "CH₃CN", "note": "[surface] + 2 CH₃CN → [vacancy] + ZrF₄(CH₃CN)₂. It starts from a rebuilt surface, 0.85 eV below the prepared one in r²SCAN+rVV10, in which the Zr atom has already come out onto the surface, 6.4 Å from its site, and has 6 F as neighbours. An O and an F have also traded sites 8 Å from that atom, which gives 0.2 eV of that gain. The whole face can rebuild to a lower form. Its own record lists a doubt.", "r²SCAN+rVV10": 1.35, "HSE06-D3(BJ)": 1.28, "rev-vdW-DF2": 0.98, "RPBE": 0.27, "ωB97M-V": 1.42}, {"member": "CO", "note": "[surface] + 2 CO → [vacancy] + ZrF₄(CO)₂. It starts from a rebuilt surface, 0.85 eV below the prepared one in r²SCAN+rVV10, in which the Zr atom has already come out onto the surface, 6.4 Å from its site, and has 6 F as neighbours. An O and an F have also traded sites 8 Å from that atom, which gives 0.2 eV of that gain. The whole face can rebuild to a lower form. Its own record lists a doubt.", "r²SCAN+rVV10": 2.04, "HSE06-D3(BJ)": 1.94, "rev-vdW-DF2": 1.61, "RPBE": 0.75, "ωB97M-V": 2.16}, {"member": "NH₃", "note": "[surface] + 2 NH₃ → [vacancy] + ZrF₄(NH₃)₂. It starts from a rebuilt surface, 0.85 eV below the prepared one in r²SCAN+rVV10, in which the Zr atom has already come out onto the surface, 6.4 Å from its site, and has 6 F as neighbours. An O and an F have also traded sites 8 Å from that atom, which gives 0.2 eV of that gain. The whole face can rebuild to a lower form. Its own record lists a doubt.", "r²SCAN+rVV10": 0.74, "HSE06-D3(BJ)": 0.68, "rev-vdW-DF2": 0.42, "RPBE": -0.25, "ωB97M-V": 0.8}, {"member": "NMe₃", "note": "[surface] + 2 NMe₃ → [vacancy] + ZrF₄(NMe₃)₂. It starts from a rebuilt surface, 0.85 eV below the prepared one in r²SCAN+rVV10, in which the Zr atom has already come out onto the surface, 6.4 Å from its site, and has 6 F as neighbours. An O and an F have also traded sites 8 Å from that atom, which gives 0.2 eV of that gain. The whole face can rebuild to a lower form. Its own record lists a doubt.", "r²SCAN+rVV10": 0.43, "HSE06-D3(BJ)": 0.51, "rev-vdW-DF2": 0.22, "RPBE": 0.09, "ωB97M-V": 0.5}, {"member": "N₂H₄", "note": "[surface] + 2 N₂H₄ → [vacancy] + ZrF₄(N₂H₄)₂. It starts from a rebuilt surface, 0.85 eV below the prepared one in r²SCAN+rVV10, in which the Zr atom has already come out onto the surface, 6.4 Å from its site, and has 6 F as neighbours. An O and an F have also traded sites 8 Å from that atom, which gives 0.2 eV of that gain. The whole face can rebuild to a lower form. Its own record lists a doubt.", "r²SCAN+rVV10": 0.41, "HSE06-D3(BJ)": 0.41, "rev-vdW-DF2": 0.12, "RPBE": -0.34, "ωB97M-V": 0.52}, {"member": "PEt₃", "note": "[surface] + 2 PEt₃ → [vacancy] + ZrF₄(PEt₃)₂. It starts from a rebuilt surface, 0.85 eV below the prepared one in r²SCAN+rVV10, in which the Zr atom has already come out onto the surface, 6.4 Å from its site, and has 6 F as neighbours. An O and an F have also traded sites 8 Å from that atom, which gives 0.2 eV of that gain. The whole face can rebuild to a lower form. Its own record lists a doubt.", "r²SCAN+rVV10": 0.8, "HSE06-D3(BJ)": 0.63, "rev-vdW-DF2": 0.51, "RPBE": 0.28, "ωB97M-V": 0.91}, {"member": "PMe₃", "note": "[surface] + 2 PMe₃ → [vacancy] + ZrF₄(PMe₃)₂. It starts from a rebuilt surface, 0.85 eV below the prepared one in r²SCAN+rVV10, in which the Zr atom has already come out onto the surface, 6.4 Å from its site, and has 6 F as neighbours. An O and an F have also traded sites 8 Å from that atom, which gives 0.2 eV of that gain. The whole face can rebuild to a lower form. Its own record lists a doubt.", "r²SCAN+rVV10": 1.0, "HSE06-D3(BJ)": 0.83, "rev-vdW-DF2": 0.69, "RPBE": 0.23, "ωB97M-V": 1.13}, {"member": "THF", "note": "[surface] + 2 THF → [vacancy] + ZrF₄(THF)₂. It starts from a rebuilt surface, 0.85 eV below the prepared one in r²SCAN+rVV10, in which the Zr atom has already come out onto the surface, 6.4 Å from its site, and has 6 F as neighbours. An O and an F have also traded sites 8 Å from that atom, which gives 0.2 eV of that gain. The whole face can rebuild to a lower form. Its own record lists a doubt.", "r²SCAN+rVV10": 0.69, "HSE06-D3(BJ)": 0.75, "rev-vdW-DF2": 0.44, "RPBE": 0.13, "ωB97M-V": 0.73}, {"member": "py", "note": "[surface] + 2 pyridine → [vacancy] + ZrF₄(py)₂. It starts from a rebuilt surface, 0.85 eV below the prepared one in r²SCAN+rVV10, in which the Zr atom has already come out onto the surface, 6.4 Å from its site, and has 6 F as neighbours. An O and an F have also traded sites 8 Å from that atom, which gives 0.2 eV of that gain. The whole face can rebuild to a lower form. Its own record lists a doubt.", "r²SCAN+rVV10": 0.51, "HSE06-D3(BJ)": 0.45, "rev-vdW-DF2": 0.19, "RPBE": -0.19, "ωB97M-V": 0.54}], "agreement": {"margin": 0.03, "all methods but RPBE": {"on_each_member's_sign": {"agree": 9, "disagree": 0}, "on_each_pair's_order": {"agree": 30, "disagree": 4, "too_close_to_tell": 2}}, "all methods": {"on_each_member's_sign": {"agree": 6, "disagree": 3}, "on_each_pair's_order": {"agree": 26, "disagree": 7, "too_close_to_tell": 3}}, "HSE06-D3(BJ) against r²SCAN+rVV10": {"on_each_member's_sign": {"agree": 9, "disagree": 0}, "on_each_pair's_order": {"agree": 31, "disagree": 4, "too_close_to_tell": 1}, "mean_difference": -0.0544, "mean_absolute_difference_as_percent_of_the_mean_size": 9.7, "mean_absolute_difference_in_changes_between_members_as_percent_of_their_mean_size": 18.3}, "rev-vdW-DF2 against r²SCAN+rVV10": {"on_each_member's_sign": {"agree": 9, "disagree": 0}, "on_each_pair's_order": {"agree": 33, "disagree": 0, "too_close_to_tell": 3}, "mean_difference": -0.31, "mean_absolute_difference_as_percent_of_the_mean_size": 35.0, "mean_absolute_difference_in_changes_between_members_as_percent_of_their_mean_size": 12.8}, "ωB97M-V against r²SCAN+rVV10": {"on_each_member's_sign": {"agree": 9, "disagree": 0}, "on_each_pair's_order": {"agree": 34, "disagree": 0, "too_close_to_tell": 2}, "mean_difference": 0.0822, "mean_absolute_difference_as_percent_of_the_mean_size": 9.3, "mean_absolute_difference_in_changes_between_members_as_percent_of_their_mean_size": 7.5}, "RPBE against r²SCAN+rVV10": {"on_each_member's_sign": {"agree": 6, "disagree": 3}, "on_each_pair's_order": {"agree": 29, "disagree": 5, "too_close_to_tell": 2}, "mean_difference": -0.778, "mean_absolute_difference_as_percent_of_the_mean_size": 87.8, "mean_absolute_difference_in_changes_between_members_as_percent_of_their_mean_size": 61.8}}}]}